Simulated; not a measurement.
{"material": "P6₃mc BeO(11-20) on Pn-3m Ag₂O(110)", "family": "junctions of semiconductors and insulators", "design": {"substrate": "Ag2O", "film": "BeO", "fit": 1}, "method": "One abrupt interface between two stoichiometric slabs in vacuum, at 0 K, with the film strained to the substrate. Indices are on the axes of each space group's standard setting. Each crystal was relaxed beforehand in r²SCAN+rVV10 in VASP. The learned potential PET-MAD ranked its faces and endings, and with D3 chose the arrangement, and but for magnetic metals and some other magnets set the film's thinning and inner displacements and each slab's far face, which DFT holds as they are. r²SCAN+rVV10 in our DFT code (PAW, 480 eV, dipole correction) relaxed up to 6 Å on each side of the interface, and the same atoms of each slab alone, for up to three pairs of endings. The values are those of the pair with the highest work of separation less the cost of its two cuts, which is the potential's less what the bare slabs gain in DFT. Band edges are those of the unstrained bulk crystals in HSE06, plus any spin–orbit shift from r²SCAN in VASP, lined up by the atoms' potentials in each slab's middle, and followed to the interface along any field there.", "check_against_measurements": {"summary": "The valence offsets were compared with published measurements on 103 pairs, whatever face was measured, and the conduction offsets on 40, many of them derived from measured gaps. They were 0.91 and 0.93 eV off (root mean square). Half of the valence offsets were within 0.38 eV, but 19 missed by over 1 eV, and the worst by 3.9 eV. Sorted afterwards, those with a face that is said to be made neutral by a partly filled plane, or with a warning of a field, did no better than predicting no change, and those with a gap of over 6 eV were about 1.2 eV off. The work and the dipole are unchecked. About a fifth of the library was added after this comparison: most of its magnets, ordered alloys and semimetals, every crystal of over 24 atoms, and those with Pr, Nd or a noble gas.", "properties": {"valence offset": {"bar": "missed, with a mean error in a change of 0.92 eV, against a bar of 0.35 and 1.76 for predicting no change", "least_change_taken_as_resolved": "0.95 eV"}, "conduction offset": {"bar": "missed, with a mean error in a change of 0.70 eV, against a bar of 0.35 and 1.42 for predicting no change", "least_change_taken_as_resolved": "0.95 eV"}}}, "warnings": ["Nothing tests how far the two crystals would react in time, or whether this interface could be grown. Other faces, endings or oxygen contents can give very different values."], "caution": "Some of these results are doubtful; see the notes after them.", "substrate": {"formula": "Ag2O", "space_group": "Pn-3m", "lattice_lengths_A": [4.729, 4.729, 4.729], "face": "(110)", "cells_in_the_ending": 1, "outer_planes_before_relaxing": "Ag, Ag₂O₂ at 1.7 Å (the cut goes through a plane of Ag₂, and leaves it partly filled, with Ag)", "on_the_relaxed_bare_face": "each element's outermost atom lies at a depth of 0.0 Å for Ag and 0.6 Å for O", "hse06_gap_eV": 1.03, "r2scan_rvv10_gap_without_spin_orbit_coupling_eV": 0.24, "spin_orbit_coupling_included": true, "bare_ionisation_energy_eV": 5.29, "bare_electron_affinity_eV": 4.26}, "film": {"formula": "BeO", "space_group": "P6_3mc", "lattice_lengths_A": [2.689, 2.689, 4.366], "face": "(11-20)", "cells_in_the_ending": 1, "outer_planes_before_relaxing": "Be₂O₂, Be₂O₂ at 1.3 Å, Be₂O₂ at 2.7 Å", "on_the_relaxed_bare_face": "each element's outermost atom lies at a depth of 0.0 Å for O and 0.2 Å for Be", "note": "The lattice lengths are the unstrained crystal's, and the bare levels the strained film's.", "hse06_gap_eV": 9.59, "r2scan_rvv10_gap_without_spin_orbit_coupling_eV": 8.51, "spin_orbit_coupling_included": false, "bare_ionisation_energy_eV": 8.61, "bare_electron_affinity_eV": -0.99}, "fit": "3 cells of BeO(11-20) on 2 of Ag₂O(110), with [1-100] along [001], in 63.2 Å² and 228 atoms; the film is strained by +2.1% and +1.5% in the plane and −0.6% along its normal", "values": {"valence_offset_eV": -2.7, "conduction_offset_eV": 5.87, "work_of_separation_J_per_m2": 0.87, "shortest_distance_across_A": 1.64, "interface_dipole_eV": 0.62, "alignment": "straddling (type I), with the lower conduction edge in Ag₂O and the higher valence edge in Ag₂O"}, "standard_errors": {}, "definitions": {"valence_offset_eV": "The film's valence edge less the substrate's.", "conduction_offset_eV": "The film's conduction edge less the substrate's.", "work_of_separation_J_per_m2": "The energy to part the interface into two relaxed slabs, with the film still strained.", "shortest_distance_across_A": "The shortest distance between an atom of the substrate and one of the film.", "interface_dipole_eV": "How far joining raises the film's levels against the substrate's, from where a common vacuum level puts them."}, "search": ["the learned potential PET-MAD, with D3's dispersion, relaxed 32 placings, and has a work of separation of 0.91 J/m² for this one", "Ag₂O ends, before relaxing and in one cell of its face, in Ag, Ag₂O₂ at 1.7 Å (the cut goes through a plane of Ag₂, and leaves it partly filled, with Ag)", "BeO ends, before relaxing and in one cell of its face, in Be₂O₂, Be₂O₂ at 1.3 Å, Be₂O₂ at 2.7 Å"], "other_endings": [], "bonding": "shortest distance across 1.64 Å (Be–O, the film's atom first); contacts within 1.17 times their covalent radii and 0.7 Å of both atoms' shortest: Be–O 3.2 per nm² at 1.64 Å, O–Ag 3.2 per nm² at 2.11–2.43 Å, Be–Ag 4.7 per nm² at 2.50–2.80 Å", "structure": {"cell_A": [[4.729, 0.0, 0.0], [0.0, 13.374, 0.0], [0.0, 0.0, 51.2]], "symbols": "Ag Ag Ag O O Ag Ag Ag Ag O O Ag Ag Ag Ag O O Ag Ag Ag Ag O O Ag Ag Ag Ag O O Ag Ag Ag Ag O O Ag Ag Ag Ag O O Ag Ag Ag Ag O O Ag Ag Ag Ag O O Ag Ag Ag Ag O O Ag Ag Ag Ag O O Ag Ag Ag Ag O O Ag Ag Ag Ag O O Ag Ag Ag Ag O O Ag Be Be O O Be Be O O Be Be O O Be Be O O Be Be O O Be Be O O Be Be O O Be Be O O Be Be O O Be Be O O Be Be O O Be Be O O Be Be O O Be Be O O Be Be O O Be Be O O Be Be O O Be Be O O Be Be O O Be Be O O Be Be O O Be Be O O Be Be O O Be Be O O Be Be O O Be Be O O Be Be O O Be Be O O Be Be O O Be Be O O Be Be O O Be Be O O Be Be O O Be Be O O Be Be O O Be Be O O", "substrate_atoms": 84, "positions_from_the_learned_potential_A": [[2.15, 0.01, 6.75], [3.85, 1.83, 7.7], [3.86, 4.88, 7.69], [0.09, 0.02, 7.42], [2.53, 3.36, 7.51], [1.35, 3.36, 9.17], [1.01, 0.01, 9.33], [3.59, 5.02, 10.88], [3.59, 1.69, 10.87], [0.09, 3.36, 10.82], [2.38, 0.01, 10.9], [1.18, 0.0, 12.55], [1.18, 3.34, 12.55], [3.55, 1.67, 14.22], [3.55, 5.02, 14.22], [0.0, 0.0, 14.22], [2.36, 3.34, 14.22], [1.18, 3.34, 15.9], [1.18, 0.0, 15.9], [3.55, 5.02, 17.57], [3.55, 1.67, 17.57], [0.0, 3.34, 17.57], [2.36, 0.0, 17.57], [1.18, 0.0, 19.24], [1.18, 3.34, 19.24], [3.55, 1.67, 20.91], [3.55, 5.02, 20.91], [0.0, 0.0, 20.91], [2.36, 3.34, 20.91], [1.18, 3.34, 22.58], [1.18, 0.0, 22.58], [3.81, 4.89, 24.34], [3.87, 1.86, 24.32], [0.52, 3.39, 24.6], [2.54, 0.29, 24.08], [1.07, 13.25, 25.5], [1.68, 3.3, 26.43], [3.64, 1.27, 27.19], [3.76, 4.98, 27.35], [3.99, 12.72, 26.48], [3.27, 3.11, 28.02], [1.35, 6.31, 28.13], [2.15, 6.7, 6.75], [3.85, 8.52, 7.7], [3.86, 11.57, 7.69], [0.09, 6.7, 7.42], [2.53, 10.05, 7.51], [1.35, 10.05, 9.17], [1.01, 6.69, 9.33], [3.59, 11.71, 10.88], [3.59, 8.37, 10.87], [0.09, 10.04, 10.82], [2.38, 6.7, 10.9], [1.18, 6.69, 12.55], [1.18, 10.03, 12.55], [3.55, 8.36, 14.22], [3.55, 11.7, 14.22], [0.0, 6.69, 14.22], [2.36, 10.03, 14.22], [1.18, 10.03, 15.9], [1.18, 6.69, 15.9], [3.55, 11.7, 17.57], [3.55, 8.36, 17.57], [0.0, 10.03, 17.57], [2.36, 6.69, 17.57], [1.18, 6.69, 19.24], [1.18, 10.03, 19.24], [3.55, 8.36, 20.91], [3.55, 11.7, 20.91], [0.0, 6.69, 20.91], [2.36, 10.03, 20.91], [1.18, 10.03, 22.58], [1.18, 6.69, 22.58], [3.55, 11.84, 23.96], [3.51, 8.3, 24.02], [4.59, 10.05, 24.17], [2.51, 6.5, 24.13], [0.96, 6.82, 25.47], [0.41, 9.82, 26.18], [2.83, 8.46, 27.23], [2.7, 11.22, 27.18], [4.26, 6.95, 26.96], [1.31, 9.82, 28.07], [0.4, 12.38, 28.21], [0.58, 2.77, 44.27], [4.09, 0.54, 44.27], [0.71, 1.25, 44.45], [3.96, 12.4, 44.44], [3.11, 2.89, 43.21], [1.56, 0.66, 43.21], [3.11, 1.21, 43.18], [1.55, 12.35, 43.19], [0.75, 2.88, 41.81], [3.91, 0.65, 41.81], [0.75, 1.2, 41.82], [3.91, 12.35, 41.83], [3.12, 2.88, 40.5], [1.55, 0.65, 40.5], [3.12, 1.2, 40.5], [1.55, 12.35, 40.5], [0.76, 2.88, 39.16], [3.91, 0.65, 39.16], [0.75, 1.2, 39.16], [3.91, 12.35, 39.16], [3.12, 2.88, 37.83], [1.55, 0.65, 37.83], [3.12, 1.2, 37.83], [1.55, 12.35, 37.83], [0.76, 2.88, 36.49], [3.91, 0.65, 36.49], [0.75, 1.2, 36.49], [3.91, 12.35, 36.49], [3.12, 2.88, 35.15], [1.55, 0.65, 35.15], [3.12, 1.2, 35.15], [1.55, 12.35, 35.15], [0.75, 2.89, 33.82], [3.91, 0.66, 33.82], [0.74, 1.2, 33.83], [3.92, 12.35, 33.83], [3.11, 2.89, 32.44], [1.54, 0.66, 32.53], [3.11, 1.2, 32.48], [1.55, 12.34, 32.5], [0.71, 2.89, 31.1], [3.92, 0.69, 31.12], [0.74, 1.21, 31.15], [3.93, 12.36, 31.15], [2.96, 2.82, 29.62], [1.75, 0.58, 30.13], [3.08, 1.22, 29.84], [1.61, 12.41, 29.93], [0.58, 7.23, 44.27], [4.09, 5.0, 44.27], [0.71, 5.71, 44.45], [3.96, 3.48, 44.44], [3.11, 7.35, 43.21], [1.56, 5.12, 43.21], [3.11, 5.67, 43.18], [1.55, 3.44, 43.19], [0.75, 7.34, 41.81], [3.91, 5.11, 41.81], [0.75, 5.66, 41.82], [3.91, 3.43, 41.83], [3.12, 7.34, 40.5], [1.55, 5.11, 40.5], [3.12, 5.66, 40.5], [1.55, 3.43, 40.5], [0.76, 7.34, 39.16], [3.91, 5.11, 39.16], [0.75, 5.66, 39.16], [3.91, 3.43, 39.16], [3.12, 7.34, 37.83], [1.55, 5.11, 37.83], [3.12, 5.66, 37.83], [1.55, 3.43, 37.83], [0.76, 7.34, 36.49], [3.91, 5.11, 36.49], [0.75, 5.66, 36.49], [3.91, 3.43, 36.49], [3.12, 7.34, 35.15], [1.55, 5.11, 35.15], [3.12, 5.66, 35.15], [1.55, 3.43, 35.15], [0.76, 7.34, 33.83], [3.91, 5.1, 33.83], [0.75, 5.66, 33.83], [3.91, 3.43, 33.8], [3.13, 7.33, 32.54], [1.55, 5.1, 32.55], [3.11, 5.66, 32.5], [1.54, 3.44, 32.49], [0.76, 7.35, 31.15], [3.94, 5.06, 31.14], [0.74, 5.67, 31.17], [3.89, 3.44, 31.09], [2.98, 7.23, 30.14], [1.72, 4.93, 30.17], [3.06, 5.71, 29.89], [1.53, 3.47, 29.89], [0.58, 11.68, 44.27], [4.09, 9.45, 44.27], [0.71, 10.17, 44.45], [3.96, 7.94, 44.44], [3.11, 11.8, 43.21], [1.56, 9.57, 43.21], [3.11, 10.12, 43.18], [1.55, 7.89, 43.19], [0.75, 11.8, 41.81], [3.91, 9.56, 41.81], [0.75, 10.12, 41.82], [3.91, 7.89, 41.83], [3.12, 11.8, 40.5], [1.55, 9.57, 40.5], [3.12, 10.12, 40.5], [1.55, 7.89, 40.5], [0.76, 11.8, 39.16], [3.91, 9.57, 39.16], [0.75, 10.12, 39.16], [3.91, 7.89, 39.16], [3.12, 11.8, 37.83], [1.55, 9.57, 37.83], [3.12, 10.12, 37.83], [1.55, 7.89, 37.83], [0.76, 11.8, 36.49], [3.91, 9.57, 36.49], [0.75, 10.12, 36.49], [3.91, 7.89, 36.49], [3.12, 11.8, 35.15], [1.55, 9.57, 35.15], [3.12, 10.12, 35.15], [1.55, 7.89, 35.15], [0.76, 11.79, 33.83], [3.92, 9.57, 33.82], [0.76, 10.12, 33.8], [3.92, 7.89, 33.83], [3.12, 11.79, 32.54], [1.56, 9.57, 32.45], [3.13, 10.12, 32.49], [1.56, 7.89, 32.49], [0.74, 11.75, 31.18], [3.94, 9.58, 31.11], [0.77, 10.12, 31.08], [3.95, 7.89, 31.16], [2.98, 11.65, 30.11], [1.65, 9.51, 29.67], [3.12, 10.16, 29.88], [1.62, 7.89, 29.88]], "relaxed_positions_A": [[2.15, 0.01, 6.75], [3.85, 1.83, 7.7], [3.86, 4.88, 7.69], [0.09, 0.02, 7.42], [2.53, 3.36, 7.51], [1.35, 3.36, 9.17], [1.01, 0.01, 9.33], [3.59, 5.02, 10.88], [3.59, 1.69, 10.87], [0.09, 3.36, 10.82], [2.38, 0.01, 10.9], [1.18, 0.0, 12.55], [1.18, 3.34, 12.55], [3.55, 1.67, 14.22], [3.55, 5.02, 14.22], [0.0, 0.0, 14.22], [2.36, 3.34, 14.22], [1.18, 3.34, 15.9], [1.18, 0.0, 15.9], [3.55, 5.02, 17.57], [3.55, 1.67, 17.57], [0.0, 3.34, 17.57], [2.36, 0.0, 17.57], [1.18, 0.0, 19.24], [1.18, 3.34, 19.24], [3.55, 1.67, 20.91], [3.55, 5.02, 20.91], [0.0, 0.0, 20.91], [2.36, 3.34, 20.91], [1.18, 3.34, 22.58], [1.18, 0.0, 22.58], [3.79, 4.87, 24.31], [3.92, 1.89, 24.29], [0.55, 3.43, 24.62], [2.59, 0.33, 24.03], [1.17, 13.3, 25.52], [1.67, 3.26, 26.46], [3.69, 1.27, 27.15], [3.8, 4.94, 27.33], [4.07, 12.7, 26.44], [3.28, 3.09, 28.03], [1.42, 6.27, 28.07], [2.15, 6.7, 6.75], [3.85, 8.52, 7.7], [3.86, 11.57, 7.69], [0.09, 6.7, 7.42], [2.53, 10.05, 7.51], [1.35, 10.05, 9.17], [1.01, 6.69, 9.33], [3.59, 11.71, 10.88], [3.59, 8.37, 10.87], [0.09, 10.04, 10.82], [2.38, 6.7, 10.9], [1.18, 6.69, 12.55], [1.18, 10.03, 12.55], [3.55, 8.36, 14.22], [3.55, 11.7, 14.22], [0.0, 6.69, 14.22], [2.36, 10.03, 14.22], [1.18, 10.03, 15.9], [1.18, 6.69, 15.9], [3.55, 11.7, 17.57], [3.55, 8.36, 17.57], [0.0, 10.03, 17.57], [2.36, 6.69, 17.57], [1.18, 6.69, 19.24], [1.18, 10.03, 19.24], [3.55, 8.36, 20.91], [3.55, 11.7, 20.91], [0.0, 6.69, 20.91], [2.36, 10.03, 20.91], [1.18, 10.03, 22.58], [1.18, 6.69, 22.58], [3.57, 11.86, 23.99], [3.48, 8.33, 24.04], [4.6, 10.06, 24.18], [2.51, 6.5, 24.13], [0.94, 6.81, 25.45], [0.47, 9.82, 26.15], [2.83, 8.45, 27.13], [2.75, 11.22, 27.14], [4.29, 6.93, 27.01], [1.34, 9.83, 28.06], [0.44, 12.38, 28.18], [0.58, 2.76, 44.29], [4.09, 0.53, 44.29], [0.71, 1.24, 44.47], [3.96, 12.39, 44.47], [3.1, 2.88, 43.24], [1.56, 0.65, 43.24], [3.11, 1.2, 43.21], [1.55, 12.34, 43.21], [0.75, 2.87, 41.83], [3.91, 0.64, 41.83], [0.75, 1.19, 41.85], [3.91, 12.33, 41.85], [3.12, 2.87, 40.52], [1.55, 0.64, 40.52], [3.11, 1.19, 40.52], [1.55, 12.34, 40.52], [0.76, 2.87, 39.19], [3.91, 0.64, 39.19], [0.75, 1.19, 39.18], [3.91, 12.34, 39.18], [3.12, 2.87, 37.85], [1.55, 0.64, 37.85], [3.11, 1.19, 37.85], [1.55, 12.34, 37.85], [0.76, 2.87, 36.51], [3.91, 0.64, 36.51], [0.75, 1.19, 36.51], [3.91, 12.34, 36.51], [3.12, 2.87, 35.17], [1.55, 0.64, 35.17], [3.11, 1.19, 35.17], [1.55, 12.34, 35.17], [0.75, 2.88, 33.83], [3.9, 0.65, 33.83], [0.74, 1.19, 33.85], [3.92, 12.34, 33.85], [3.11, 2.88, 32.45], [1.54, 0.65, 32.54], [3.11, 1.19, 32.5], [1.55, 12.33, 32.52], [0.71, 2.88, 31.11], [3.91, 0.68, 31.12], [0.73, 1.19, 31.17], [3.92, 12.34, 31.17], [2.95, 2.79, 29.61], [1.72, 0.57, 30.12], [3.06, 1.2, 29.86], [1.6, 12.39, 29.94], [0.58, 7.21, 44.29], [4.09, 4.98, 44.29], [0.71, 5.7, 44.47], [3.96, 3.47, 44.47], [3.1, 7.33, 43.24], [1.56, 5.1, 43.24], [3.11, 5.65, 43.21], [1.55, 3.42, 43.21], [0.75, 7.33, 41.83], [3.91, 5.09, 41.83], [0.75, 5.65, 41.85], [3.91, 3.42, 41.85], [3.12, 7.33, 40.52], [1.55, 5.1, 40.52], [3.11, 5.65, 40.52], [1.55, 3.42, 40.52], [0.76, 7.33, 39.19], [3.91, 5.1, 39.19], [0.75, 5.65, 39.18], [3.91, 3.42, 39.18], [3.12, 7.33, 37.85], [1.55, 5.1, 37.85], [3.11, 5.65, 37.85], [1.55, 3.42, 37.85], [0.76, 7.33, 36.51], [3.91, 5.1, 36.51], [0.75, 5.65, 36.51], [3.91, 3.42, 36.51], [3.12, 7.33, 35.17], [1.55, 5.1, 35.17], [3.11, 5.65, 35.17], [1.55, 3.42, 35.17], [0.76, 7.33, 33.84], [3.91, 5.09, 33.84], [0.75, 5.65, 33.85], [3.91, 3.42, 33.83], [3.13, 7.32, 32.54], [1.54, 5.09, 32.55], [3.11, 5.64, 32.52], [1.54, 3.42, 32.51], [0.77, 7.34, 31.14], [3.94, 5.05, 31.14], [0.74, 5.65, 31.18], [3.9, 3.42, 31.11], [2.98, 7.22, 30.13], [1.71, 4.92, 30.16], [3.06, 5.69, 29.92], [1.53, 3.46, 29.9], [0.58, 11.67, 44.29], [4.09, 9.44, 44.29], [0.71, 10.16, 44.47], [3.96, 7.93, 44.47], [3.1, 11.79, 43.24], [1.56, 9.56, 43.24], [3.11, 10.11, 43.21], [1.55, 7.88, 43.21], [0.75, 11.78, 41.83], [3.91, 9.55, 41.83], [0.75, 10.11, 41.85], [3.91, 7.88, 41.85], [3.12, 11.79, 40.52], [1.55, 9.56, 40.52], [3.11, 10.11, 40.52], [1.55, 7.88, 40.52], [0.76, 11.79, 39.19], [3.91, 9.56, 39.19], [0.75, 10.11, 39.18], [3.91, 7.88, 39.18], [3.12, 11.79, 37.85], [1.55, 9.56, 37.85], [3.11, 10.11, 37.85], [1.55, 7.88, 37.85], [0.76, 11.79, 36.51], [3.91, 9.56, 36.51], [0.75, 10.11, 36.51], [3.91, 7.88, 36.51], [3.12, 11.79, 35.17], [1.55, 9.56, 35.17], [3.11, 10.11, 35.17], [1.55, 7.88, 35.17], [0.76, 11.78, 33.85], [3.91, 9.56, 33.83], [0.75, 10.11, 33.83], [3.92, 7.88, 33.85], [3.12, 11.78, 32.54], [1.56, 9.56, 32.46], [3.13, 10.11, 32.51], [1.56, 7.87, 32.51], [0.73, 11.74, 31.18], [3.94, 9.56, 31.11], [0.76, 10.11, 31.1], [3.94, 7.88, 31.17], [2.98, 11.64, 30.1], [1.67, 9.48, 29.63], [3.12, 10.15, 29.89], [1.62, 7.87, 29.88]], "largest_force_eV_per_A": 0.076}, "notes_on_the_results": {"warnings": ["Ag₂O's bare levels, and so the dipole, are those of its partly filled plane, and may be far from a real surface's. So may the line-up, where the crystals hardly bond.", "The joined cell has rearranged, moving an atom of Ag in Ag₂O by 1.6 Å, and another search could end elsewhere.", "Alone, the slab of Ag₂O has rearranged, moving an atom of Ag by 1.9 Å. Its bare levels are that slab's, and the work is measured against it."]}, "run_times": ["structure search with the learned potential PET-MAD and D3 (228 atoms): 732 s on 16 vCPUs (AMD EPYC).", "r²SCAN+rVV10 potentials and edges of a bulk crystal in our DFT code, 2 runs (4 to 6 atoms): 3 to 4 s each on 16 vCPUs (AMD EPYC).", "HSE06 band edges of a bulk crystal in our DFT code, 2 runs (4 to 6 atoms): 4 to 6 s each on 16 vCPUs (AMD EPYC).", "r²SCAN+rVV10 relaxation of a slab in our DFT code, 3 runs (84 to 228 atoms): 61 to 817 s each on 16 vCPUs (AMD EPYC, Intel Xeon).", "r²SCAN+rVV10 single point of a slab in our DFT code, 3 runs (84 to 228 atoms): 90 to 286 s each on 16 vCPUs (AMD EPYC, Intel Xeon)."]}